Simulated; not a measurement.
{"material": "C2/c Bi₂Se₃O₁₀(100) on Pnma BiF₃(101)", "family": "junctions of semiconductors and insulators", "design": {"substrate": "BiF3", "film": "Bi2Se3O10", "fit": 1}, "method": "One abrupt interface between two stoichiometric slabs in vacuum, at 0 K, with the film strained to the substrate. Indices are on the axes of each space group's standard setting. Each crystal was relaxed beforehand in r²SCAN+rVV10 in VASP. The learned potential PET-MAD ranked its faces and endings, and with D3 chose the arrangement, and but for magnetic metals and some other magnets set the film's thinning and inner displacements and each slab's far face, which DFT holds as they are. r²SCAN+rVV10 in our DFT code (PAW, 480 eV, dipole correction) relaxed up to 6 Å on each side of the interface, and the same atoms of each slab alone, for up to three pairs of endings. The values are those of the pair with the highest work of separation less the cost of its two cuts, which is the potential's less what the bare slabs gain in DFT. Band edges are those of the unstrained bulk crystals in HSE06, plus any spin–orbit shift, lined up by the atoms' potentials in each slab's middle, and followed to the interface along any field there. The spin–orbit shifts of BiF₃ and Bi₂Se₃O₁₀ are HSE06's own, on that build. They're how far the whole zone's edges move, against the mean potential, when the coupling is turned on.", "check_against_measurements": {"summary": "The valence offsets were compared with published measurements on 103 pairs, whatever face was measured, and the conduction offsets on 40, many of them derived from measured gaps. They were 0.91 and 0.93 eV off (root mean square). Half of the valence offsets were within 0.38 eV, but 19 missed by over 1 eV, and the worst by 3.9 eV. Sorted afterwards, those with a face that is said to be made neutral by a partly filled plane, or with a warning of a field, did no better than predicting no change, and those with a gap of over 6 eV were about 1.2 eV off. The work and the dipole are unchecked. About a fifth of the library was added after this comparison: most of its magnets, ordered alloys and semimetals, every crystal of over 24 atoms, and those with Pr, Nd or a noble gas.", "properties": {"valence offset": {"bar": "missed, with a mean error in a change of 0.92 eV, against a bar of 0.35 and 1.76 for predicting no change", "least_change_taken_as_resolved": "0.95 eV"}, "conduction offset": {"bar": "missed, with a mean error in a change of 0.70 eV, against a bar of 0.35 and 1.42 for predicting no change", "least_change_taken_as_resolved": "0.95 eV"}}}, "known_limit": "Our DFT code often warns that a k-mesh, which is shifted off Γ, lacks the crystal's symmetry. For 107 bulk crystals with that warning, the HSE06 gaps were within 0.1 eV of VASP's. Its effect on the slabs is untested.", "warnings": ["Only those faces of Bi₂Se₃O₁₀ that have small cells were tried, so it may have one of lower energy.", "Nothing tests how far the two crystals would react in time, or whether this interface could be grown. Other faces, endings or oxygen contents can give very different values."], "caution": "Some of these results are doubtful; see the notes after them.", "substrate": {"formula": "BiF3", "space_group": "Pnma", "lattice_lengths_A": [6.781, 7.146, 4.369], "face": "(101)", "cells_in_the_ending": 1, "outer_planes_before_relaxing": "F, F at 0.5 Å, BiF₂ at 1.2 Å, BiF₂ at 1.8 Å (the cut goes through a plane of F₂, and leaves it partly filled, with F)", "on_the_relaxed_bare_face": "each element's outermost atom lies at a depth of 0.0 Å for F and 1.3 Å for Bi", "hse06_gap_eV": 5.42, "r2scan_rvv10_gap_without_spin_orbit_coupling_eV": 5.67, "spin_orbit_coupling_included": true, "bare_ionisation_energy_eV": 9.45, "bare_electron_affinity_eV": 4.04}, "film": {"formula": "Bi2Se3O10", "space_group": "C2/c", "lattice_lengths_A": [15.754, 7.417, 8.029], "face": "(100)", "cells_in_the_ending": 1, "outer_planes_before_relaxing": "O, SeO at 1.2 Å, O at 1.6 Å, O at 2.7 Å (the cut goes through a plane of Se₂O₄, and leaves it partly filled, with SeO₂)", "on_the_relaxed_bare_face": "each element's outermost atom lies at a depth of 0.0 Å for O, 0.6 Å for Se and 3.0 Å for Bi", "note": "The lattice lengths are the unstrained crystal's, and the bare levels the strained film's.", "hse06_gap_eV": 4.45, "r2scan_rvv10_gap_without_spin_orbit_coupling_eV": 3.95, "spin_orbit_coupling_included": true, "bare_ionisation_energy_eV": 9.02, "bare_electron_affinity_eV": 4.57}, "fit": "1 cell of Bi₂Se₃O₁₀(100) on 1 of BiF₃(101), with [010] along [010], in 57.6 Å² and 170 atoms; the film is strained by +0.5% and −3.6% in the plane and +0.9% along its normal", "values": {"valence_offset_eV": 0.43, "conduction_offset_eV": -0.54, "work_of_separation_J_per_m2": 0.6, "shortest_distance_across_A": 2.29, "interface_dipole_eV": -0.01, "alignment": "straddling (type I), with the lower conduction edge in Bi₂Se₃O₁₀ and the higher valence edge in Bi₂Se₃O₁₀"}, "standard_errors": {}, "definitions": {"valence_offset_eV": "The film's valence edge less the substrate's.", "conduction_offset_eV": "The film's conduction edge less the substrate's.", "work_of_separation_J_per_m2": "The energy to part the interface into two relaxed slabs, with the film still strained.", "shortest_distance_across_A": "The shortest distance between an atom of the substrate and one of the film.", "interface_dipole_eV": "How far joining raises the film's levels against the substrate's, from where a common vacuum level puts them."}, "search": ["the learned potential PET-MAD, with D3's dispersion, relaxed 32 placings, and has a work of separation of 0.59 J/m² for this one", "BiF₃ ends, before relaxing and in one cell of its face, in F, F at 0.5 Å, BiF₂ at 1.2 Å, BiF₂ at 1.8 Å (the cut goes through a plane of F₂, and leaves it partly filled, with F)", "Bi₂Se₃O₁₀ ends, before relaxing and in one cell of its face, in O, SeO at 1.2 Å, O at 1.6 Å, O at 2.7 Å (the cut goes through a plane of Se₂O₄, and leaves it partly filled, with SeO₂)"], "other_endings": [], "bonding": "shortest distance across 2.29 Å (Bi–F, the film's atom first); contacts within 1.17 times their covalent radii and 0.7 Å of both atoms' shortest: Bi–F 1.7 per nm² at 2.29 Å, O–Bi 1.7 per nm² at 2.31 Å", "structure": {"cell_A": [[7.146, 0.0, 0.0], [0.0, 8.066, 0.0], [0.0, 0.0, 56.0]], "symbols": "F F F F Bi F F Bi Bi F F Bi F F F F F F F F Bi F F Bi Bi F F Bi F F F F F F F F Bi F F Bi Bi F F Bi F F F F F F F F Bi F F Bi Bi F F Bi F F F F F F F F Bi F F Bi Bi F F Bi F F F F O O Se O O Se Se O O Bi Bi O O O O O O O O Bi Bi O O Se Se O O O O Se Se O O O O Se Se O O Bi Bi O O O O O O O O Bi Bi O O Se Se O O O O Se Se O O O O Se Se O O Bi Bi O O O O O O O O Bi Bi O O Se Se O O Se O O", "substrate_atoms": 80, "positions_from_the_learned_potential_A": [[1.78, 2.91, 7.12], [1.78, 6.69, 7.64], [4.01, 4.95, 7.95], [6.7, 4.94, 7.96], [1.78, 1.0, 8.42], [4.06, 0.29, 8.64], [6.66, 0.3, 8.64], [1.78, 4.73, 8.59], [5.35, 6.17, 9.21], [3.12, 2.58, 9.35], [0.46, 2.58, 9.36], [5.36, 1.86, 9.84], [3.12, 6.15, 10.08], [0.46, 6.14, 10.08], [5.36, 4.35, 10.52], [1.78, 0.53, 10.6], [5.36, 0.02, 11.07], [1.78, 4.21, 11.36], [4.08, 2.35, 11.78], [6.64, 2.35, 11.78], [1.78, 6.43, 11.98], [4.07, 5.93, 12.52], [6.64, 5.93, 12.51], [1.78, 2.16, 12.51], [5.36, 3.97, 12.98], [3.09, 0.2, 12.99], [0.49, 0.2, 12.99], [5.36, 7.68, 13.48], [3.09, 3.77, 13.71], [0.49, 3.77, 13.71], [5.36, 1.96, 14.28], [1.79, 6.16, 14.39], [5.36, 5.67, 14.79], [1.79, 1.8, 14.89], [4.06, 8.06, 15.46], [6.66, 8.06, 15.46], [1.79, 4.15, 15.7], [4.06, 3.57, 16.18], [6.66, 3.57, 16.18], [1.79, 7.86, 16.19], [5.36, 1.6, 16.65], [3.09, 5.9, 16.67], [0.49, 5.9, 16.67], [5.36, 5.32, 17.15], [3.09, 1.4, 17.38], [0.49, 1.4, 17.38], [5.36, 7.66, 17.95], [1.79, 3.79, 18.06], [5.36, 3.31, 18.46], [1.79, 7.5, 18.56], [4.06, 5.7, 19.14], [6.66, 5.7, 19.14], [1.79, 1.78, 19.37], [4.06, 1.2, 19.85], [6.66, 1.2, 19.85], [1.79, 5.5, 19.86], [5.37, 7.3, 20.3], [3.08, 3.56, 20.39], [0.5, 3.56, 20.39], [5.37, 3.09, 20.86], [3.09, 7.03, 21.1], [0.47, 7.03, 21.16], [5.4, 5.25, 21.48], [1.78, 1.36, 21.76], [5.34, 0.87, 22.04], [1.78, 5.11, 22.43], [4.13, 3.34, 22.88], [6.64, 3.24, 22.88], [1.87, 7.45, 23.12], [4.15, 6.79, 23.59], [6.83, 6.74, 23.93], [1.76, 3.17, 23.61], [5.3, 4.54, 24.56], [3.23, 1.1, 24.04], [0.64, 1.13, 24.22], [5.46, 0.52, 24.22], [3.11, 4.27, 25.03], [0.42, 4.13, 25.1], [5.33, 2.55, 25.37], [5.05, 4.87, 26.83], [5.54, 1.76, 48.88], [0.62, 3.38, 48.71], [6.98, 2.05, 48.23], [0.78, 0.66, 48.09], [6.74, 2.21, 46.52], [3.63, 1.17, 46.76], [2.42, 5.07, 46.67], [3.97, 2.79, 46.39], [1.8, 6.6, 46.87], [5.74, 4.07, 45.74], [0.46, 0.08, 45.83], [4.76, 0.18, 45.94], [1.28, 4.32, 45.62], [3.67, 5.32, 45.45], [2.41, 1.02, 45.48], [6.0, 6.06, 44.2], [0.5, 1.98, 43.96], [5.21, 3.0, 43.95], [1.36, 6.89, 43.96], [4.07, 7.28, 43.94], [2.22, 3.36, 43.77], [5.86, 0.46, 43.35], [0.52, 4.53, 42.97], [6.26, 2.04, 42.95], [0.16, 6.19, 42.99], [3.39, 1.15, 42.48], [3.2, 5.19, 42.49], [5.02, 6.62, 41.4], [1.56, 2.58, 41.4], [4.12, 5.28, 41.12], [2.46, 1.25, 41.11], [1.57, 7.97, 40.83], [5.02, 3.94, 40.83], [3.2, 5.38, 39.75], [3.37, 1.35, 39.74], [0.28, 4.27, 39.31], [6.31, 0.25, 39.31], [0.61, 5.93, 39.25], [5.96, 1.9, 39.25], [2.31, 7.17, 38.41], [4.27, 3.14, 38.4], [1.48, 3.53, 38.32], [5.11, 7.57, 38.33], [0.41, 0.28, 38.06], [6.18, 4.31, 38.06], [2.6, 1.24, 36.83], [3.98, 5.28, 36.83], [1.52, 6.05, 36.56], [5.05, 2.02, 36.57], [0.7, 2.41, 36.48], [5.88, 6.45, 36.48], [2.39, 3.66, 35.65], [4.19, 7.7, 35.65], [2.73, 5.31, 35.58], [3.85, 1.28, 35.58], [6.96, 4.21, 35.14], [6.77, 0.18, 35.15], [1.45, 1.61, 34.06], [5.13, 5.64, 34.06], [0.55, 0.27, 33.78], [6.03, 4.3, 33.78], [5.14, 2.95, 33.49], [1.44, 6.99, 33.5], [6.77, 0.37, 32.41], [6.95, 4.4, 32.4], [3.92, 7.42, 31.92], [2.82, 3.38, 31.97], [4.23, 1.01, 31.64], [2.44, 5.03, 31.95], [5.99, 2.27, 31.05], [0.75, 6.21, 31.1], [5.0, 6.59, 30.91], [1.6, 2.61, 31.06], [4.05, 3.45, 30.69], [2.55, 7.5, 30.84], [6.33, 4.29, 29.45], [0.54, 0.4, 29.52], [5.29, 1.24, 29.04], [1.63, 5.1, 29.3], [4.42, 5.47, 28.97], [2.49, 1.43, 29.29], [6.13, 6.8, 28.44], [0.95, 2.77, 28.26], [6.5, 0.37, 28.23], [0.48, 4.38, 28.25], [2.97, 7.2, 28.11], [2.53, 1.32, 26.83], [3.02, 7.84, 26.57], [2.04, 6.99, 25.58], [4.63, 7.73, 26.18]], "relaxed_positions_A": [[1.78, 2.91, 7.12], [1.78, 6.69, 7.64], [4.01, 4.95, 7.95], [6.7, 4.94, 7.96], [1.78, 1.0, 8.42], [4.06, 0.29, 8.64], [6.66, 0.3, 8.64], [1.78, 4.73, 8.59], [5.35, 6.17, 9.21], [3.12, 2.58, 9.35], [0.46, 2.58, 9.36], [5.36, 1.86, 9.84], [3.12, 6.15, 10.08], [0.46, 6.14, 10.08], [5.36, 4.35, 10.52], [1.78, 0.53, 10.6], [5.36, 0.02, 11.07], [1.78, 4.21, 11.36], [4.08, 2.35, 11.78], [6.64, 2.35, 11.78], [1.78, 6.43, 11.98], [4.07, 5.93, 12.52], [6.64, 5.93, 12.51], [1.78, 2.16, 12.51], [5.36, 3.97, 12.98], [3.09, 0.2, 12.99], [0.49, 0.2, 12.99], [5.36, 7.68, 13.48], [3.09, 3.77, 13.71], [0.49, 3.77, 13.71], [5.36, 1.96, 14.28], [1.79, 6.16, 14.39], [5.36, 5.67, 14.79], [1.79, 1.8, 14.89], [4.06, 8.06, 15.46], [6.66, 8.06, 15.46], [1.79, 4.15, 15.7], [4.06, 3.57, 16.18], [6.66, 3.57, 16.18], [1.79, 7.86, 16.19], [5.36, 1.6, 16.65], [3.09, 5.9, 16.67], [0.49, 5.9, 16.67], [5.36, 5.32, 17.15], [3.09, 1.4, 17.38], [0.49, 1.4, 17.38], [5.36, 7.66, 17.95], [1.79, 3.79, 18.06], [5.36, 3.31, 18.46], [1.79, 7.5, 18.56], [4.06, 5.7, 19.14], [6.66, 5.7, 19.14], [1.79, 1.78, 19.37], [4.06, 1.2, 19.85], [6.66, 1.2, 19.85], [1.79, 5.5, 19.86], [5.37, 7.3, 20.29], [3.07, 3.56, 20.38], [0.5, 3.55, 20.39], [5.36, 3.1, 20.86], [3.09, 7.02, 21.11], [0.48, 7.03, 21.16], [5.4, 5.25, 21.48], [1.77, 1.36, 21.76], [5.34, 0.87, 22.04], [1.78, 5.11, 22.42], [4.13, 3.36, 22.87], [6.64, 3.25, 22.87], [1.88, 7.46, 23.1], [4.17, 6.78, 23.55], [6.84, 6.76, 23.88], [1.75, 3.18, 23.61], [5.28, 4.53, 24.54], [3.24, 1.12, 24.02], [0.65, 1.14, 24.2], [5.47, 0.52, 24.2], [3.1, 4.28, 25.02], [0.41, 4.14, 25.08], [5.32, 2.57, 25.35], [5.01, 4.87, 26.83], [5.53, 1.75, 48.86], [0.61, 3.37, 48.69], [6.98, 2.04, 48.21], [0.77, 0.66, 48.07], [6.74, 2.2, 46.49], [3.62, 1.16, 46.74], [2.41, 5.06, 46.65], [3.97, 2.79, 46.37], [1.79, 6.6, 46.85], [5.74, 4.06, 45.72], [0.45, 0.07, 45.81], [4.76, 0.17, 45.92], [1.27, 4.31, 45.6], [3.67, 5.32, 45.43], [2.4, 1.02, 45.46], [6.0, 6.05, 44.18], [0.5, 1.98, 43.94], [5.2, 2.99, 43.93], [1.36, 6.89, 43.94], [4.06, 7.27, 43.92], [2.22, 3.35, 43.75], [5.85, 0.45, 43.33], [0.51, 4.52, 42.95], [6.25, 2.04, 42.93], [0.16, 6.18, 42.97], [3.38, 1.15, 42.46], [3.19, 5.18, 42.47], [5.01, 6.62, 41.37], [1.55, 2.58, 41.38], [4.11, 5.28, 41.1], [2.46, 1.24, 41.09], [1.56, 7.96, 40.81], [5.01, 3.93, 40.81], [3.19, 5.38, 39.73], [3.37, 1.34, 39.72], [0.27, 4.27, 39.29], [6.3, 0.24, 39.29], [0.61, 5.92, 39.23], [5.96, 1.89, 39.23], [2.3, 7.16, 38.39], [4.27, 3.14, 38.38], [1.47, 3.53, 38.3], [5.1, 7.56, 38.31], [0.4, 0.27, 38.04], [6.17, 4.31, 38.04], [2.59, 1.24, 36.81], [3.97, 5.27, 36.81], [1.52, 6.05, 36.54], [5.05, 2.02, 36.55], [0.69, 2.41, 36.46], [5.87, 6.44, 36.46], [2.39, 3.65, 35.63], [4.18, 7.69, 35.63], [2.72, 5.3, 35.56], [3.84, 1.28, 35.56], [6.96, 4.2, 35.12], [6.77, 0.17, 35.13], [1.44, 1.61, 34.04], [5.12, 5.63, 34.04], [0.54, 0.26, 33.76], [6.03, 4.29, 33.76], [5.14, 2.95, 33.47], [1.44, 6.99, 33.48], [6.76, 0.36, 32.39], [6.94, 4.4, 32.38], [3.91, 7.42, 31.9], [2.8, 3.38, 31.95], [4.22, 1.02, 31.62], [2.42, 5.03, 31.94], [5.96, 2.27, 31.02], [0.74, 6.2, 31.07], [5.0, 6.6, 30.89], [1.57, 2.62, 31.03], [4.03, 3.45, 30.67], [2.54, 7.49, 30.81], [6.31, 4.28, 29.42], [0.52, 0.41, 29.51], [5.28, 1.25, 29.01], [1.61, 5.11, 29.26], [4.41, 5.49, 28.95], [2.47, 1.43, 29.27], [6.12, 6.8, 28.43], [0.94, 2.78, 28.22], [6.49, 0.37, 28.21], [0.45, 4.38, 28.22], [2.96, 7.23, 28.1], [2.52, 1.32, 26.79], [3.02, 7.84, 26.55], [2.05, 6.98, 25.57], [4.63, 7.73, 26.17]], "largest_force_eV_per_A": 0.224}, "notes_on_the_results": {"warnings": ["BiF₃'s bare levels, and so the dipole, are those of its partly filled plane, and may be far from a real surface's. So may the line-up, where the crystals hardly bond.", "Bi₂Se₃O₁₀'s bare levels, and so the dipole, are those of its partly filled plane, and may be far from a real surface's. So may the line-up, where the crystals hardly bond.", "The joined cell has rearranged, moving an atom of F in BiF₃ by 2.1 Å and an atom of O in Bi₂Se₃O₁₀ by 1.7 Å, and another search could end elsewhere.", "The crystals have begun to react or mix, and the values include that. These atoms have lost at least half of their shortest bonds to their own crystal, and are bonded to the other: 1 F of BiF₃ (from Bi to Bi).", "Alone, the slab of Bi₂Se₃O₁₀ has rearranged, moving an atom of O by 1.7 Å, much as in the joined cell. Its bare levels are that slab's, and the work is measured against it.", "The comparison with measurements had no search of the whole zone, and took every spin–orbit shift from r²SCAN, so it doesn't test how the edges of BiF₃ and Bi₂Se₃O₁₀ are found here."]}, "run_times": ["structure search with the learned potential PET-MAD and D3 (170 atoms): 741 s on 16 vCPUs (Intel Xeon).", "r²SCAN+rVV10 potentials and edges of a bulk crystal in our DFT code, 2 runs (16 to 30 atoms): 6 to 12 s each on 16 vCPUs (AMD EPYC).", "HSE06 band edges of a bulk crystal in our DFT code (16 atoms): 12 s on 16 vCPUs (Intel Xeon).", "HSE06 band edges of a bulk crystal in our DFT code (30 atoms): 10 s on 60 vCPUs (AMD EPYC).", "r²SCAN+rVV10 relaxation of a slab in our DFT code, 3 runs (80 to 170 atoms): 89 to 587 s each on 16 vCPUs (Intel Xeon).", "r²SCAN+rVV10 single point of a slab in our DFT code, 3 runs (80 to 170 atoms): 63 to 311 s each on 16 vCPUs (Intel Xeon).", "HSE06 band edges of BiF₃, at listed points and over the zone, in our DFT code (16 atoms): 13 s on 16 vCPUs (AMD EPYC).", "HSE06 band edges of BiF₃ over the zone, without and with spin–orbit coupling, each started from r²SCAN, in our DFT code (16 atoms): 72 s on 16 vCPUs (Intel Xeon).", "HSE06 band edges of Bi₂Se₃O₁₀, at listed points and over the zone, in our DFT code (30 atoms): 31 s on 16 vCPUs (Intel Xeon).", "HSE06 band edges of Bi₂Se₃O₁₀ over the zone, without and with spin–orbit coupling, each started from r²SCAN, in our DFT code (30 atoms): 659 s on 16 vCPUs (Intel Xeon)."]}